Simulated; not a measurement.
{"material": "I4/mmm Y₂BiO₂(001) on R-3m MgB₉N(0001)", "family": "metals on semiconductors and insulators", "design": {"substrate": "MgB9N", "film": "Y2BiO2", "fit": 1}, "method": "One abrupt interface between two stoichiometric slabs in vacuum, at 0 K, with the film strained to the substrate. Indices are on the axes of each space group's standard setting. Each crystal was relaxed beforehand in r²SCAN+rVV10 in VASP. The learned potential PET-MAD ranked its faces and endings, and with D3 chose the arrangement, and but for magnetic metals and some other magnets set the film's thinning and inner displacements and each slab's far face, which DFT holds as they are. r²SCAN+rVV10 in our DFT code (PAW, 480 eV, dipole correction) relaxed up to 6 Å on each side of the interface, and the same atoms of each slab alone, for up to three pairs of endings. The values are those of the pair with the highest work of separation less the cost of its two cuts, which is the potential's less what the bare slabs gain in DFT. Band edges are those of the unstrained bulk crystals in HSE06, plus any spin–orbit shift from r²SCAN in VASP, lined up by the atoms' potentials in each slab's middle, and followed to the interface along any field there.", "check_against_measurements": {"summary": "The barriers were compared with published measurements on 249 pairs, whatever face was measured and with a pair's two barriers related by its measured gap, and were 0.45 eV off for electrons and 0.53 for holes (root mean square), with the largest misses on wide gaps. Their differences between two substrates under one metal beat predicting none, though for electrons only narrowly without the gaps of over 5 eV, but those between two metals on one substrate didn't: they were 0.44 eV off against 0.38, though 70% of those measured at 0.2 eV or more had the right sign. The works were compared with those of 62 pairs, mostly from liquid drops on ceramics or glass and then raised by 28% (the median by which the solid metals' calculated surface energies exceed their liquids' measured surface tensions), and were 0.76 J/m² too high on average, most of all on nitrides, SiC and diamond, and their differences were worse than predicting none (1.04 against 0.54 J/m²). The dipole is unchecked. Where two metals' barriers were calculated to differ by 0.65 eV or more, the measured difference was typically a third of that, so a ranking of metals is the calculation's, and may not hold in real contacts. The 25 electron barriers that were calculated at 0.6 eV or less, with 1.5 eV or more for holes, were 0.5 eV too low on average. About a fifth of the library was added after this comparison: most of its magnets, ordered alloys and semimetals, every crystal of over 24 atoms, and those with Pr, Nd or a noble gas. Eleven electron barriers with those metals, seven of them Cr's, were then 0.77 eV off, or 0.43 without Cr on BN, which was 2.2 eV too low. Three more were stopped unfinished.", "properties": {"electron barrier": {"bar": "missed, with an error in a change of substrate of 0.63 eV, against a bar of 0.40 and 1.31 for predicting no change", "least_change_taken_as_resolved": "0.65 eV"}, "hole barrier": {"bar": "missed, with an error in a change of substrate of 0.80 eV, against a bar of 0.40 and 1.71 for predicting no change", "least_change_taken_as_resolved": "0.8 eV"}}, "failed": {"a barrier's change between two metals on one substrate": "an error of 0.44 eV, against a bar of 0.40 and 0.38 for predicting no change", "work of separation": "an error in a change of 1.04 J/m², against a bar of 0.45 and 0.54 for predicting no change"}}, "warnings": ["Nothing tests how far the two crystals would react in time, or whether this interface could be grown. Other faces, endings or oxygen contents can give very different values."], "caution": "Some of these results are doubtful; see the notes after them.", "substrate": {"formula": "MgB9N", "space_group": "R-3m", "lattice_lengths_A": [5.476, 5.476, 19.963], "face": "(0001)", "cells_in_the_ending": 1, "outer_planes_before_relaxing": "MgB₃, B₃ at 1.4 Å, N at 2.1 Å, B₃ at 2.4 Å", "on_the_relaxed_bare_face": "each element's outermost atom lies at a depth of 0.0 Å for B, 0.1 Å for Mg and 2.1 Å for N", "hse06_gap_eV": 2.35, "r2scan_rvv10_gap_without_spin_orbit_coupling_eV": 1.86, "spin_orbit_coupling_included": false, "bare_ionisation_energy_eV": 5.37, "bare_electron_affinity_eV": 3.01}, "film": {"formula": "Y2BiO2", "space_group": "I4/mmm", "lattice_lengths_A": [3.855, 3.855, 13.401], "face": "(001)", "cells_in_the_ending": 1, "outer_planes_before_relaxing": "Y, O₂ at 1.1 Å, Y at 2.2 Å", "on_the_relaxed_bare_face": "each element's outermost atom lies at a depth of 0.0 Å for Y, 0.9 Å for O and 4.1 Å for Bi", "note": "The lattice lengths are the unstrained crystal's, and the bare levels the strained film's.", "bare_work_function_eV": 3.87}, "fit": "5 cells of Y₂BiO₂(001) on 3 of MgB₉N(0001), with [1-10] along [1-210], in 77.9 Å² and 248 atoms; the film is strained by +4.4% and +0.4% in the plane and −1.3% along its normal", "values": {"electron_barrier_eV": 1.04, "hole_barrier_eV": 1.32, "work_of_separation_J_per_m2": 1.93, "shortest_distance_across_A": 2.64, "interface_dipole_eV": -0.18}, "standard_errors": {"electron_barrier_eV": 0.06, "hole_barrier_eV": 0.06, "interface_dipole_eV": 0.06}, "definitions": {"electron_barrier_eV": "The substrate's conduction edge less the Fermi level.", "hole_barrier_eV": "The Fermi level less the substrate's valence edge.", "work_of_separation_J_per_m2": "The energy to part the interface into two relaxed slabs, with the film still strained.", "shortest_distance_across_A": "The shortest distance between an atom of the substrate and one of the film.", "interface_dipole_eV": "How far joining raises the film's levels against the substrate's, from where a common vacuum level puts them.", "standard_errors": "Rough allowances for tied endings, a field in a slab, charge in r²SCAN's bands or a semimetal's gap on the k-mesh. They aren't statistical, and leave out the method's own error."}, "search": ["the learned potential PET-MAD, with D3's dispersion, relaxed 32 placings of 2 pairs of endings, and has a work of separation of 1.99 J/m² for this one", "MgB₉N ends, before relaxing and in one cell of its face, in MgB₃, B₃ at 1.4 Å, N at 2.1 Å, B₃ at 2.4 Å", "Y₂BiO₂ ends, before relaxing and in one cell of its face, in Y, O₂ at 1.1 Å, Y at 2.2 Å"], "other_endings": ["in the same DFT with Y₂BiO₂ ending in Bi, Y at 2.2 Å, which ranks 0.45 J/m² behind: electron barrier 1.33 eV, hole barrier 1.02 eV, dipole +0.63 eV and work of separation 1.37 J/m², with a bare work function of 4.98 eV for Y₂BiO₂ and Bi–B nearest across (its joined cell's furthest atom, of Mg, moved 0.60 Å; less sure, for a field in a slab, states deep in a bare slab's gap and an unsettled relaxation)"], "bonding": "shortest distance across 2.64 Å (Y–B, the film's atom first); contacts within 1.17 times their covalent radii and 0.7 Å of both atoms' shortest: Y–B 10.3 per nm² at 2.64–3.13 Å, Y–Mg 3.9 per nm² at 3.17–3.44 Å", "structure": {"cell_A": [[5.476, 0.0, 0.0], [-2.738, 14.227, 0.0], [0.0, 0.0, 46.08]], "symbols": "Mg B B B B B B N B B B B B B N B B B B B B Mg Mg B B B B B B N B B B B B B N B B B B B B Mg Mg B B B B B B N B B B B B B N B B B B B B Mg Mg B B B B B B N B B B B B B N B B B B B B Mg Mg B B B B B B N B B B B B B N B B B B B B Mg Mg B B B B B B N B B B B B B N B B B B B B Mg Mg B B B B B B N B B B B B B N B B B B B B Mg Mg B B B B B B N B B B B B B N B B B B B B Mg Mg B B B B B B N B B B B B B N B B B B B B Mg Bi Y O O Y Bi Y O O Y Bi Y O O Y Bi Y O O Y Bi Y O O Y Bi Y O O Y Bi Y O O Y Bi Y O O Y Bi Y O O Y Bi Y O O Y", "substrate_atoms": 198, "positions_from_the_learned_potential_A": [[2.71, 4.75, 7.04], [3.55, 2.05, 7.13], [1.94, 2.05, 7.15], [2.74, 0.66, 7.15], [4.6, 2.66, 8.28], [0.87, 2.66, 8.29], [0.0, 4.17, 8.28], [2.74, 4.74, 9.1], [1.45, 4.0, 9.37], [4.03, 4.0, 9.37], [0.0, 1.49, 9.37], [4.02, 2.32, 9.98], [1.46, 2.32, 9.98], [2.74, 0.1, 9.99], [2.74, 1.58, 10.33], [0.88, 3.67, 11.04], [4.59, 3.67, 11.04], [0.0, 2.14, 11.04], [1.87, 4.24, 12.28], [3.61, 4.24, 12.28], [-0.0, 1.01, 12.28], [2.74, 1.58, 12.43], [-0.0, 3.16, 13.59], [0.87, 0.5, 13.73], [4.6, 0.5, 13.73], [2.74, 3.74, 13.73], [1.85, 1.07, 14.98], [3.62, 1.07, 14.98], [2.74, 2.6, 14.98], [-0.0, 3.16, 15.67], [4.19, 2.42, 16.01], [1.28, 2.42, 16.01], [-0.0, 4.64, 16.01], [1.28, 0.74, 16.65], [4.19, 0.74, 16.65], [2.74, 3.26, 16.65], [0.0, 0.0, 16.99], [3.62, 2.09, 17.68], [1.85, 2.09, 17.68], [2.74, 0.56, 17.68], [4.6, 2.66, 18.94], [0.87, 2.66, 18.94], [-0.0, 4.17, 18.94], [0.0, 0.0, 19.08], [2.74, 1.58, 20.24], [0.87, 3.66, 20.38], [4.6, 3.66, 20.38], [-0.0, 2.16, 20.38], [1.87, 4.24, 21.62], [3.64, 4.23, 21.63], [-0.01, 1.02, 21.65], [2.73, 1.58, 22.35], [1.45, 0.84, 22.7], [4.01, 0.84, 22.71], [2.76, 3.06, 22.68], [1.31, 3.91, 23.24], [4.21, 3.91, 23.3], [-0.01, 1.67, 23.32], [0.02, 3.17, 23.55], [0.86, 0.53, 24.41], [4.58, 0.51, 24.43], [2.78, 3.74, 24.37], [1.91, 1.2, 25.53], [3.54, 1.14, 25.62], [2.8, 2.58, 25.63], [0.61, 3.5, 25.46], [-0.03, 9.5, 7.04], [0.81, 6.79, 7.13], [-0.8, 6.79, 7.15], [0.0, 5.4, 7.15], [1.87, 7.4, 8.28], [3.61, 7.4, 8.29], [2.74, 8.91, 8.28], [0.0, 9.48, 9.1], [-1.29, 8.74, 9.37], [1.29, 8.74, 9.37], [2.74, 6.23, 9.37], [1.28, 7.06, 9.98], [-1.28, 7.06, 9.98], [0.0, 4.84, 9.99], [0.0, 6.32, 10.33], [3.62, 8.41, 11.04], [1.86, 8.41, 11.04], [2.74, 6.89, 11.04], [-0.87, 8.98, 12.28], [0.87, 8.98, 12.28], [2.74, 5.75, 12.28], [0.0, 6.32, 12.43], [2.74, 7.9, 13.59], [3.61, 5.25, 13.73], [1.87, 5.25, 13.73], [-0.0, 8.48, 13.73], [-0.89, 5.81, 14.98], [0.89, 5.81, 14.98], [-0.0, 7.35, 14.98], [2.74, 7.9, 15.67], [1.45, 7.16, 16.01], [4.02, 7.16, 16.01], [2.74, 9.39, 16.01], [4.02, 5.48, 16.65], [1.45, 5.48, 16.65], [0.0, 8.0, 16.65], [2.74, 4.74, 16.99], [0.89, 6.83, 17.68], [-0.89, 6.83, 17.68], [-0.0, 5.3, 17.68], [1.87, 7.4, 18.94], [3.61, 7.4, 18.94], [2.74, 8.91, 18.94], [2.74, 4.74, 19.08], [-0.0, 6.32, 20.24], [3.61, 8.41, 20.38], [1.87, 8.41, 20.38], [2.74, 6.9, 20.38], [-0.89, 8.97, 21.62], [0.87, 8.98, 21.61], [2.76, 5.76, 21.63], [0.02, 6.32, 22.33], [4.21, 5.58, 22.68], [1.31, 5.59, 22.66], [-0.01, 7.8, 22.66], [-1.46, 8.63, 23.29], [1.44, 8.63, 23.25], [2.76, 6.42, 23.3], [2.73, 7.9, 23.56], [3.66, 5.26, 24.38], [1.91, 5.27, 24.34], [-0.01, 8.45, 24.35], [-0.75, 5.84, 25.55], [0.89, 5.91, 25.54], [-0.01, 7.28, 25.6], [2.23, 8.18, 25.53], [5.45, 0.01, 7.04], [-1.93, 11.54, 7.13], [1.94, 11.54, 7.15], [2.74, 10.14, 7.15], [-0.87, 12.14, 8.28], [0.87, 12.14, 8.29], [0.0, 13.65, 8.28], [-2.74, 14.23, 9.1], [1.45, 13.48, 9.37], [-1.45, 13.48, 9.37], [0.0, 10.97, 9.37], [-1.45, 11.81, 9.98], [1.46, 11.81, 9.98], [2.74, 9.58, 9.99], [2.74, 11.07, 10.33], [0.88, 13.16, 11.04], [-0.88, 13.16, 11.04], [0.0, 11.63, 11.04], [1.87, 13.72, 12.28], [-1.87, 13.72, 12.28], [-0.0, 10.49, 12.28], [2.74, 11.07, 12.43], [-0.0, 12.65, 13.59], [0.87, 9.99, 13.73], [-0.87, 9.99, 13.73], [2.74, 13.22, 13.73], [1.85, 10.55, 14.98], [-1.85, 10.55, 14.98], [2.74, 12.09, 14.98], [-0.0, 12.65, 15.67], [-1.28, 11.91, 16.01], [1.28, 11.91, 16.01], [-0.0, 14.13, 16.01], [1.28, 10.23, 16.65], [-1.28, 10.23, 16.65], [2.74, 12.74, 16.65], [0.0, 9.48, 16.99], [-1.85, 11.58, 17.68], [1.85, 11.58, 17.68], [2.74, 10.04, 17.68], [-0.87, 12.14, 18.94], [0.87, 12.14, 18.94], [-0.0, 13.65, 18.94], [0.0, 9.48, 19.08], [2.74, 11.07, 20.24], [0.87, 13.15, 20.38], [-0.87, 13.15, 20.38], [-0.0, 11.64, 20.38], [1.85, 13.72, 21.65], [-1.86, 13.72, 21.65], [-0.02, 10.5, 21.61], [2.72, 11.07, 22.34], [1.44, 10.32, 22.66], [-1.47, 10.32, 22.67], [2.73, 12.56, 22.7], [1.28, 13.39, 23.34], [-1.29, 13.4, 23.33], [-0.02, 11.16, 23.25], [-0.01, 12.64, 23.59], [0.85, 9.98, 24.33], [-0.91, 9.95, 24.35], [2.74, 13.22, 24.4], [1.84, 10.57, 25.57], [-2.0, 10.47, 25.58], [2.74, 11.94, 25.49], [-0.13, 11.96, 25.52], [-0.83, 11.29, 39.04], [1.91, 11.28, 36.59], [3.28, 9.86, 35.52], [-2.19, 12.7, 35.52], [-0.83, 11.28, 34.46], [1.91, 11.28, 32.28], [-0.74, 11.29, 30.17], [-2.12, 12.73, 29.07], [3.37, 9.84, 29.08], [2.03, 11.27, 28.12], [1.91, 2.76, 39.04], [4.65, 2.75, 36.59], [0.54, 1.32, 35.52], [0.54, 4.17, 35.52], [1.91, 2.75, 34.46], [4.65, 2.75, 32.28], [1.81, 2.78, 30.18], [0.46, 4.17, 28.99], [0.49, 1.33, 28.99], [4.5, 2.71, 28.08], [1.91, 14.14, 39.04], [-0.83, 14.13, 36.59], [0.54, 12.71, 35.52], [3.28, 1.32, 35.52], [1.91, 14.13, 34.46], [-0.82, 14.13, 32.28], [1.93, 14.12, 30.19], [3.23, 1.33, 29.13], [0.6, 12.73, 28.97], [-0.81, 14.19, 28.06], [1.91, 8.45, 39.04], [-0.83, 8.44, 36.59], [0.54, 7.01, 35.52], [0.54, 9.86, 35.52], [1.91, 8.44, 34.46], [-0.82, 8.44, 32.28], [1.96, 8.42, 30.17], [0.61, 9.84, 29.02], [0.55, 7.01, 29.07], [-0.76, 8.44, 28.02], [-0.83, 5.6, 39.04], [1.91, 5.59, 36.59], [3.28, 4.17, 35.52], [3.28, 7.01, 35.52], [-0.83, 5.59, 34.46], [1.91, 5.59, 32.28], [-0.87, 5.6, 30.14], [3.29, 7.02, 28.95], [3.2, 4.18, 29.03], [1.85, 5.6, 28.03]], "relaxed_positions_A": [[2.71, 4.75, 7.04], [3.55, 2.05, 7.13], [1.94, 2.05, 7.15], [2.74, 0.66, 7.15], [4.6, 2.66, 8.28], [0.87, 2.66, 8.29], [0.0, 4.17, 8.28], [2.74, 4.74, 9.1], [1.45, 4.0, 9.37], [4.03, 4.0, 9.37], [0.0, 1.49, 9.37], [4.02, 2.32, 9.98], [1.46, 2.32, 9.98], [2.74, 0.1, 9.99], [2.74, 1.58, 10.33], [0.88, 3.67, 11.04], [4.59, 3.67, 11.04], [0.0, 2.14, 11.04], [1.87, 4.24, 12.28], [3.61, 4.24, 12.28], [0.0, 1.01, 12.28], [2.74, 1.58, 12.43], [0.0, 3.16, 13.59], [0.87, 0.5, 13.73], [4.6, 0.5, 13.73], [2.74, 3.74, 13.73], [1.85, 1.07, 14.98], [3.62, 1.07, 14.98], [2.74, 2.6, 14.98], [0.0, 3.16, 15.67], [4.19, 2.42, 16.01], [1.28, 2.42, 16.01], [0.0, 4.64, 16.01], [1.28, 0.74, 16.65], [4.19, 0.74, 16.65], [2.74, 3.26, 16.65], [0.0, 0.0, 16.99], [3.62, 2.09, 17.68], [1.85, 2.09, 17.68], [2.74, 0.56, 17.68], [4.6, 2.66, 18.94], [0.87, 2.66, 18.94], [0.0, 4.17, 18.94], [0.0, 0.0, 19.08], [2.74, 1.58, 20.24], [0.87, 3.66, 20.38], [4.6, 3.66, 20.38], [0.0, 2.16, 20.38], [1.87, 4.24, 21.63], [3.63, 4.23, 21.64], [0.0, 1.02, 21.64], [2.74, 1.58, 22.34], [1.46, 0.84, 22.68], [4.03, 0.84, 22.69], [2.75, 3.06, 22.67], [1.3, 3.9, 23.26], [4.2, 3.9, 23.31], [-0.0, 1.67, 23.31], [0.01, 3.16, 23.55], [0.89, 0.51, 24.38], [4.6, 0.5, 24.4], [2.76, 3.73, 24.37], [1.95, 1.13, 25.54], [3.59, 1.1, 25.61], [2.82, 2.55, 25.59], [0.53, 3.33, 25.46], [-0.03, 9.5, 7.04], [0.81, 6.79, 7.13], [-0.8, 6.79, 7.15], [0.0, 5.4, 7.15], [1.87, 7.4, 8.28], [3.61, 7.4, 8.29], [2.74, 8.91, 8.28], [0.0, 9.48, 9.1], [-1.29, 8.74, 9.37], [1.29, 8.74, 9.37], [2.74, 6.23, 9.37], [1.28, 7.06, 9.98], [-1.28, 7.06, 9.98], [0.0, 4.84, 9.99], [0.0, 6.32, 10.33], [3.62, 8.41, 11.04], [1.86, 8.41, 11.04], [2.74, 6.89, 11.04], [-0.87, 8.98, 12.28], [0.87, 8.98, 12.28], [2.74, 5.75, 12.28], [0.0, 6.32, 12.43], [2.74, 7.9, 13.59], [3.61, 5.25, 13.73], [1.87, 5.25, 13.73], [0.0, 8.48, 13.73], [-0.89, 5.81, 14.98], [0.89, 5.81, 14.98], [0.0, 7.35, 14.98], [2.74, 7.9, 15.67], [1.45, 7.16, 16.01], [4.02, 7.16, 16.01], [2.74, 9.39, 16.01], [4.02, 5.48, 16.65], [1.45, 5.48, 16.65], [0.0, 8.0, 16.65], [2.74, 4.74, 16.99], [0.89, 6.83, 17.68], [-0.89, 6.83, 17.68], [0.0, 5.3, 17.68], [1.87, 7.4, 18.94], [3.61, 7.4, 18.94], [2.74, 8.91, 18.94], [2.74, 4.74, 19.08], [0.0, 6.32, 20.24], [3.61, 8.41, 20.38], [1.87, 8.41, 20.38], [2.74, 6.9, 20.38], [-0.89, 8.97, 21.63], [0.87, 8.97, 21.62], [2.75, 5.77, 21.64], [0.01, 6.32, 22.33], [4.2, 5.58, 22.68], [1.29, 5.59, 22.66], [0.0, 7.8, 22.66], [-1.45, 8.64, 23.31], [1.46, 8.64, 23.26], [2.75, 6.42, 23.3], [2.74, 7.9, 23.57], [3.62, 5.26, 24.38], [1.87, 5.25, 24.35], [0.01, 8.46, 24.36], [-0.85, 5.91, 25.57], [0.79, 5.84, 25.51], [0.01, 7.29, 25.61], [2.27, 8.18, 25.53], [5.45, 0.01, 7.04], [-1.93, 11.54, 7.13], [1.94, 11.54, 7.15], [2.74, 10.14, 7.15], [-0.87, 12.14, 8.28], [0.87, 12.14, 8.29], [0.0, 13.65, 8.28], [-2.74, 14.23, 9.1], [1.45, 13.48, 9.37], [-1.45, 13.48, 9.37], [0.0, 10.97, 9.37], [-1.45, 11.81, 9.98], [1.46, 11.81, 9.98], [2.74, 9.58, 9.99], [2.74, 11.07, 10.33], [0.88, 13.16, 11.04], [-0.88, 13.16, 11.04], [0.0, 11.63, 11.04], [1.87, 13.72, 12.28], [-1.87, 13.72, 12.28], [0.0, 10.49, 12.28], [2.74, 11.07, 12.43], [0.0, 12.65, 13.59], [0.87, 9.99, 13.73], [-0.87, 9.99, 13.73], [2.74, 13.22, 13.73], [1.85, 10.55, 14.98], [-1.85, 10.55, 14.98], [2.74, 12.09, 14.98], [0.0, 12.65, 15.67], [-1.28, 11.91, 16.01], [1.28, 11.91, 16.01], [0.0, 14.13, 16.01], [1.28, 10.23, 16.65], [-1.28, 10.23, 16.65], [2.74, 12.74, 16.65], [0.0, 9.48, 16.99], [-1.85, 11.58, 17.68], [1.85, 11.58, 17.68], [2.74, 10.04, 17.68], [-0.87, 12.14, 18.94], [0.87, 12.14, 18.94], [0.0, 13.65, 18.94], [0.0, 9.48, 19.08], [2.74, 11.07, 20.24], [0.87, 13.15, 20.38], [-0.87, 13.15, 20.38], [0.0, 11.64, 20.38], [1.85, 13.71, 21.65], [-1.85, 13.72, 21.64], [-0.0, 10.5, 21.62], [2.74, 11.06, 22.33], [1.45, 10.32, 22.65], [-1.46, 10.32, 22.67], [2.74, 12.55, 22.68], [1.29, 13.39, 23.32], [-1.27, 13.39, 23.31], [-0.0, 11.16, 23.26], [0.0, 12.64, 23.57], [0.88, 9.99, 24.34], [-0.89, 9.97, 24.36], [2.75, 13.2, 24.38], [1.86, 10.58, 25.61], [-1.92, 10.52, 25.62], [2.81, 11.96, 25.5], [-0.07, 12.09, 25.52], [-0.97, 11.32, 39.09], [1.78, 11.31, 36.63], [3.15, 9.89, 35.56], [-2.33, 12.73, 35.56], [-0.96, 11.31, 34.5], [1.78, 11.31, 32.32], [-0.89, 11.32, 30.19], [-2.28, 12.76, 29.09], [3.24, 9.86, 29.12], [1.89, 11.26, 28.16], [1.77, 2.78, 39.09], [4.51, 2.77, 36.63], [0.41, 1.35, 35.56], [0.41, 4.2, 35.56], [1.77, 2.77, 34.5], [4.52, 2.77, 32.32], [1.69, 2.81, 30.19], [0.34, 4.2, 29.01], [0.35, 1.35, 29.03], [4.39, 2.74, 28.13], [1.77, 14.16, 39.09], [-0.96, 14.15, 36.63], [0.41, 12.73, 35.56], [3.15, 1.35, 35.56], [1.77, 14.15, 34.5], [-0.96, 14.16, 32.32], [1.78, 14.13, 30.21], [3.09, 1.35, 29.15], [0.44, 12.75, 28.98], [-0.96, 14.2, 28.08], [1.77, 8.47, 39.09], [-0.96, 8.46, 36.63], [0.41, 7.04, 35.56], [0.41, 9.89, 35.56], [1.77, 8.46, 34.5], [-0.96, 8.46, 32.32], [1.83, 8.44, 30.19], [0.48, 9.86, 29.09], [0.41, 7.04, 29.08], [-0.89, 8.49, 28.04], [-0.97, 5.63, 39.09], [1.78, 5.62, 36.63], [3.15, 4.2, 35.56], [3.15, 7.04, 35.56], [-0.96, 5.62, 34.5], [1.78, 5.62, 32.32], [-1.01, 5.63, 30.14], [3.15, 7.05, 28.94], [3.06, 4.21, 29.01], [1.69, 5.64, 28.03]], "largest_force_eV_per_A": 0.048}, "notes_on_the_results": {"known_limit": "Against measurements of liquid metals on crystals with a gap, this method's works of separation did worse than predicting no change. They are those of ideal, clean faces, and can be many times the measured ones, above all on diamond, SiC and nitrides. Our DFT code often warns that a k-mesh, which is shifted off Γ, lacks the crystal's symmetry. For 107 bulk crystals with that warning, the HSE06 gaps were within 0.1 eV of VASP's. Its effect on the slabs is untested. ", "warnings": ["The slab of MgB₉N carries a field, by which its levels are put 0.37 eV lower at the interface than in its middle. The values are less sure for that.", "Alone, the slab of MgB₉N has states deep in its gap, as a face that isn't fully reconstructed does. Its bare levels, the dipole and the work may therefore be far from a real surface's, and so may the line-up where the crystals hardly bond."]}, "run_times": ["structure search with the learned potential PET-MAD and D3 (248 atoms): 935 s on 16 vCPUs (AMD EPYC).", "r²SCAN+rVV10 potentials and edges of a bulk crystal in our DFT code (22 atoms): 4 s on 16 vCPUs (AMD EPYC).", "HSE06 band edges of a bulk crystal in our DFT code (22 atoms): 10 s on 16 vCPUs (Intel Xeon).", "r²SCAN+rVV10 relaxation of a slab in our DFT code, 2 runs (198 to 248 atoms): 517 to 903 s each on 16 vCPUs (AMD EPYC, Intel Xeon).", "r²SCAN+rVV10 single point of a slab in our DFT code, 2 runs (198 to 248 atoms): 79 to 247 s each on 16 vCPUs (AMD EPYC).", "r²SCAN+rVV10 relaxation of a slab in our DFT code, 5 runs (50 to 248 atoms): 112 to 5,214 s each on 16 vCPUs (AMD EPYC, Intel Xeon).", "r²SCAN+rVV10 single point of a slab in our DFT code, 3 runs (50 to 248 atoms): 83 to 2,013 s each on 16 vCPUs (AMD EPYC, Intel Xeon)."]}